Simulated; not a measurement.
{"formula": "Ga2PoS4", "space_group": "I4/m", "property": "effective masses", "method": {"name": "r²SCAN without spin–orbit coupling or phonons, as the bare bands' conductivity masses, averaged over each edge's carriers at 300 K", "program": "The DFT code and BoltzTraP2 26.3.1", "known_error": "In our tests against HSE06 with spin–orbit coupling, r²SCAN's mean masses were 8% off for the electrons of 12 semiconductors and 13% off for the holes of nine, which were mostly too light."}, "notes": ["A carrier's mass is the harmonic mean over directions.", "The distance to the next band is the least at one k-point, among the states within 0.1 eV of the edge.", "Spin–orbit coupling on its heavy atoms can change the masses markedly.", "Coordinates of k are in the reciprocal axes of the conventional cell.", "The remaining notes are on the crystal's structure and ground state.", "Nearly all the compounds of Po from which the hull is built are copies of like elements' compounds, so a missing competing phase is likelier than usual."], "caution": "The crystal's structure or ground state is in some doubt; see the notes after the results.", "structure": {"cell": {"a": 7.518, "c": 6.154}, "sites": [["Ga", "4d", 0, 0.5, 0.25], ["Po", "2a", 0, 0, 0], ["S", "8h", 0.155, 0.3341, 0]], "relaxed_in": "r²SCAN", "starting_structure": "a guess, made by putting other elements into another crystal's structure, with its cell estimated from like compounds, by learned potentials and a fit to DFT's volumes"}, "values": {"electron_mass_mₑ": 0.44, "electron_masses_by_direction_mₑ": {"in the ab plane": 0.4, "along c": 0.56}, "electron_density_of_states_mass_mₑ": 1.1, "effective_density_of_conduction_states_at_300_K_per_cm3": 2.8e+19, "conduction_bottom_at": "near k = (0.23, 0.19, 0)", "distance_to_the_next_conduction_band_eV": 0.42, "hole_mass_mₑ": 1.2, "hole_masses_by_direction_mₑ": {"in the ab plane": 1.2, "along c": 1.0}, "hole_density_of_states_mass_mₑ": 1.8, "effective_density_of_valence_states_at_300_K_per_cm3": 5.9e+19, "valence_top_at": "near k = (0, 0, 0.49)", "distance_to_the_next_valence_band_eV": 0.95}, "ground_state": {"method": "r²SCAN", "program": "dft", "energy_above_hull_meV_per_atom": 0, "magnetic_order": "none"}, "notes_on_the_results": {"notes": ["The remaining notes are on the crystal's structure and ground state.", "Spin–orbit coupling narrows the gap in r²SCAN little, if at all. In our tests on such compounds of Pb, Bi or Po, that gap was typically 20 to 30% narrower than HSE06's, which may itself be too wide."]}, "run_times": {"this_property": ["r²SCAN single point with band energies, 2 runs (7 atoms, 45 k-points): 5 s (bands at 46 k-points) and 5 s (bands at 1 k-point) on 4 vCPUs.", "r²SCAN single point with band energies, 5 runs (7 atoms, 45 k-points): from 5 s (bands at 209 k-points) to 16 s (bands at 320 k-points) on 16 vCPUs, summing to 54 s.", "BoltzTraP2, band interpolation and Boltzmann transport (7 atoms, 3 bands, 747 irreducible k-points): 29 s on 4 vCPUs (AMD EPYC).", "Together these used 17 vCPU-minutes."]}}